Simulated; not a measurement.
{"series": "Adsorption of the β-diketones on amorphous Al₂O₃ with 7.2 OH per nm²", "what_changes": "the end groups", "about": "These values are gathered from the members' own records, and the series may have further members that aren't given here. A pair of members is compared in the methods that have both. The methods disagree on it if two put it in opposite orders, each by more than any stated margin, and it's otherwise too close to tell if one is within that margin. Signs are counted likewise. A percentage is null where the mean size is within the margin. Agreement between methods doesn't show that they're right.", "quantities": [{"quantity": "adsorption energy, in eV", "methods_and_checks": ["Plane-wave PAW DFT, with one adsorbate in a periodic slab's cell. A learned potential proposed the poses, r²SCAN+rVV10 relaxed the best, and the other functionals took its lowest structure, which they relaxed again on metals and left as it was elsewhere, so another form may be lower in them. Each value is for the lowest structure found in which the adsorbate stays whole, counted from the clean slab and the free adsorbate, and is negative for binding. A member that reacted in every start, or in effect in its lowest structure, is missing. Reactions weren't searched for and no barrier was calculated, so a member with no remark on a lower product may be only metastable too. Members can also differ in their cell, as each one's coverage shows, and unlike surfaces in their slab's thickness and in how fully they're ended."], "members": [{"member": "Hacac", "note": "0.9 per nm²; O bonded to the surface's Al at 1.96 Å, hydrogen-bonded; counted from a metastable form of the clean slab; its class is unchecked against measurements", "r²SCAN+rVV10": -1.44, "rev-vdW-DF2": -1.27, "RPBE-D3": -1.24, "HSE06-D3": -1.4, "ωB97M-V": -1.51}, {"member": "Hhfac", "note": "0.9 per nm²; O bonded to the surface's Al at 1.91 Å, hydrogen-bonded; counted from a metastable form of the clean slab; its class is unchecked against measurements", "r²SCAN+rVV10": -1.4, "rev-vdW-DF2": -1.18, "RPBE-D3": -1.04, "HSE06-D3": -1.2, "ωB97M-V": -1.29}, {"member": "Hthd", "note": "0.5 per nm²; O bonded to the surface's Al at 1.89 Å, hydrogen-bonded; counted from a metastable form of the clean slab; its class is unchecked against measurements", "r²SCAN+rVV10": -1.48, "rev-vdW-DF2": -1.28, "RPBE-D3": -1.29, "HSE06-D3": -1.47, "ωB97M-V": -1.6}], "agreement": {"margin": 0.05, "all methods": {"on_each_member's_sign": {"agree": 3, "disagree": 0}, "on_each_pair's_order": {"agree": 1, "disagree": 0, "too_close_to_tell": 2}}, "rev-vdW-DF2 against r²SCAN+rVV10": {"on_each_member's_sign": {"agree": 3, "disagree": 0}, "on_each_pair's_order": {"agree": 1, "disagree": 0, "too_close_to_tell": 2}, "mean_difference": 0.197, "mean_absolute_difference_as_percent_of_the_mean_size": 13.7, "mean_absolute_difference_in_changes_between_members_as_percent_of_their_mean_size": 62.5}, "RPBE-D3 against r²SCAN+rVV10": {"on_each_member's_sign": {"agree": 3, "disagree": 0}, "on_each_pair's_order": {"agree": 1, "disagree": 0, "too_close_to_tell": 2}, "mean_difference": 0.25, "mean_absolute_difference_as_percent_of_the_mean_size": 17.4, "mean_absolute_difference_in_changes_between_members_as_percent_of_their_mean_size": 212.5}, "HSE06-D3 against r²SCAN+rVV10": {"on_each_member's_sign": {"agree": 3, "disagree": 0}, "on_each_pair's_order": {"agree": 1, "disagree": 0, "too_close_to_tell": 2}, "mean_difference": 0.0833, "mean_absolute_difference_as_percent_of_the_mean_size": 5.8, "mean_absolute_difference_in_changes_between_members_as_percent_of_their_mean_size": 237.5}, "ωB97M-V against r²SCAN+rVV10": {"on_each_member's_sign": {"agree": 3, "disagree": 0}, "on_each_pair's_order": {"agree": 1, "disagree": 0, "too_close_to_tell": 2}, "mean_difference": -0.0267, "mean_absolute_difference_as_percent_of_the_mean_size": 6.9, "mean_absolute_difference_in_changes_between_members_as_percent_of_their_mean_size": 287.5}}}]}